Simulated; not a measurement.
{"material": "amorphous Si₆₄Sr₃₆ oxide", "family": "silicate, aluminate and oxynitride glasses", "design": {"Al": 0, "Mg": 0, "Sr": 36, "La": 0, "Y": 0, "Sc": 0, "Ta": 0, "Ti": 0, "nitrogen": 0}, "nominal_atomic_percent": {"Si": 24.24, "Sr": 13.64, "O": 62.12}, "method": "One small cell of this glass, which a learned potential quenched from the melt. r²SCAN in the DFT code relaxed the atoms without spin, in a cell whose volume the potential had set, and HSE06 was run on the result. A gap lies between a cell's highest filled and lowest empty levels at Γ, so tail and defect states count. The formation energy is from the elements' crystals and O₂ and N₂ molecules, with no correction. The quench is many orders of magnitude faster than any real melt's, and the glass has no hydrogen or pores, so a deposited film may be denser or lighter. This composition may crystallise or unmix when it is really melted.", "check_against_measurements": "None of these values has been checked against measurements.", "atoms_in_the_cell": {"O": 49, "Si": 19, "Sr": 11}, "shows_crystalline_order": false, "formation_energy_ev_per_atom": -3.088, "r2scan_gap_ev": 3.998, "hse06_gap_ev": 5.044, "relaxation": {"converged": true, "steps": 7, "energy_change_ev": -0.113, "largest_force_left_ev_per_angstrom": 0.041}, "structure_from_the_learned_potential": {"cubic_cell_side_angstrom": 10.6, "positions_angstrom": {"O": [[5.291, 6.864, 9.96], [4.867, 8.914, 2.776], [4.448, 5.518, 7.433], [6.207, 8.285, 5.047], [10.502, 5.809, 5.481], [2.995, 9.647, 4.37], [2.565, 3.874, 6.84], [6.329, 8.232, 7.916], [8.071, 2.148, 9.149], [1.979, 6.157, 8.203], [6.398, 2.77, 3.694], [0.101, 6.396, 2.924], [7.301, 0.264, 1.253], [1.817, 8.861, 6.663], [5.34, 2.811, 10.089], [4.708, 0.818, 3.529], [7.412, 8.401, 2.545], [3.754, 9.975, 9.79], [1.801, 4.606, 4.114], [9.457, 9.306, 1.088], [1.051, 7.926, 0.886], [10.555, 2.442, 8.161], [8.771, 3.674, 4.153], [2.881, 1.743, 10.487], [1.862, 5.371, 1.217], [10.123, 2.698, 0.28], [2.024, 7.236, 4.569], [4.035, 3.386, 2.811], [6.774, 4.56, 5.694], [0.415, 9.429, 4.401], [3.014, 10.523, 1.806], [7.564, 2.031, 5.921], [9.885, 0.648, 5.985], [1.175, 10.378, 0.024], [7.406, 10.115, 6.553], [3.19, 4.11, 9.389], [4.055, 2.022, 7.975], [5.763, 6.432, 3.24], [0.224, 1.488, 3.525], [4.37, 2.649, 5.375], [9.895, 6.14, 0.456], [7.588, 4.729, 0.803], [10.39, 8.795, 9.185], [8.396, 7.577, 6.319], [7.866, 6.481, 9.35], [2.072, 1.41, 6.212], [8.569, 0.154, 4.118], [9.177, 4.476, 9.143], [7.144, 8.769, 10.431]], "Si": [[3.25, 2.384, 6.561], [0.158, 9.061, 0.114], [3.863, 10.121, 3.118], [9.55, 2.814, 9.359], [8.628, 5.396, 10.402], [0.979, 5.966, 4.29], [7.828, 9.364, 1.247], [0.67, 6.398, 1.346], [6.624, 7.557, 9.449], [2.775, 0.102, 0.212], [8.245, 0.583, 5.688], [3.028, 4.985, 7.994], [7.393, 3.33, 4.889], [3.865, 2.64, 9.517], [7.11, 8.482, 6.437], [1.805, 8.806, 5.07], [6.029, 8.002, 3.392], [4.798, 2.39, 3.782], [10.255, 0.258, 4.338]], "Sr": [[8.397, 6.196, 4.261], [8.41, 2.319, 1.935], [0.254, 3.183, 5.741], [6.378, 0.541, 9.594], [5.055, 5.066, 1.109], [0.827, 0.188, 7.943], [1.618, 3.093, 1.971], [4.204, 5.305, 4.906], [6.65, 4.11, 8.161], [3.611, 7.977, 8.329], [10.293, 6.839, 7.758]]}}, "structure_relaxed_by_dft": {"cubic_cell_side_angstrom": 10.6, "positions_angstrom": {"O": [[5.327, 6.868, 9.95], [4.868, 8.918, 2.769], [4.427, 5.534, 7.446], [6.224, 8.311, 5.051], [10.517, 5.802, 5.479], [2.973, 9.646, 4.37], [2.555, 3.873, 6.842], [6.342, 8.234, 7.907], [8.124, 2.125, 9.22], [1.966, 6.138, 8.232], [6.394, 2.773, 3.727], [0.111, 6.371, 2.922], [7.273, 0.263, 1.266], [1.78, 8.836, 6.657], [5.33, 2.759, 10.071], [4.713, 0.805, 3.58], [7.406, 8.393, 2.536], [3.709, 9.951, 9.795], [1.815, 4.603, 4.114], [9.441, 9.328, 1.096], [1.033, 7.917, 0.871], [0.0, 2.457, 8.2], [8.775, 3.658, 4.146], [2.855, 1.732, 10.469], [1.86, 5.381, 1.186], [10.139, 2.783, 0.317], [2.021, 7.227, 4.562], [4.053, 3.36, 2.783], [6.818, 4.547, 5.737], [0.395, 9.409, 4.39], [3.032, 10.545, 1.811], [7.597, 2.021, 5.936], [9.905, 0.647, 5.978], [1.152, 10.391, 0.051], [7.44, 10.114, 6.566], [3.208, 4.095, 9.389], [4.01, 1.998, 7.962], [5.752, 6.444, 3.262], [0.243, 1.471, 3.51], [4.353, 2.691, 5.374], [9.872, 6.1, 0.484], [7.515, 4.723, 0.679], [10.373, 8.818, 9.198], [8.411, 7.58, 6.309], [7.903, 6.527, 9.316], [2.071, 1.407, 6.157], [8.577, 0.143, 4.117], [9.17, 4.48, 9.106], [7.155, 8.784, 10.42]], "Si": [[3.227, 2.385, 6.546], [0.141, 9.067, 0.126], [3.86, 10.121, 3.127], [9.592, 2.833, 9.388], [8.618, 5.405, 10.356], [0.985, 5.955, 4.282], [7.818, 9.373, 1.249], [0.661, 6.388, 1.334], [6.651, 7.57, 9.444], [2.754, 0.1, 0.217], [8.272, 0.576, 5.684], [3.013, 4.976, 8.003], [7.41, 3.318, 4.908], [3.851, 2.614, 9.503], [7.136, 8.488, 6.44], [1.781, 8.792, 5.063], [6.038, 8.013, 3.402], [4.798, 2.39, 3.794], [10.265, 0.255, 4.325]], "Sr": [[8.437, 6.185, 4.261], [8.372, 2.349, 1.885], [0.264, 3.195, 5.755], [6.415, 0.549, 9.596], [5.015, 5.094, 1.09], [0.835, 0.201, 7.955], [1.584, 3.098, 1.93], [4.196, 5.302, 4.93], [6.656, 4.111, 8.21], [3.578, 7.943, 8.384], [10.325, 6.883, 7.74]]}}, "run_times": ["a learned potential's quench at 7 K/ps in LAMMPS, 4 melts to a run, 4 runs (399 to 401 atoms): 2,567 to 3,447 s each on 4 vCPUs (AMD EPYC).", "a learned potential's quench of 6 small cells in LAMMPS (79 atoms): 168 s on 4 vCPUs (AMD EPYC).", "r²SCAN relaxation, 6 runs (79 to 82 atoms): 28 to 60 s each on 16 vCPUs (AMD EPYC, Intel Xeon).", "r²SCAN single point, 6 runs (79 to 82 atoms): 6 to 22 s each on 16 vCPUs (AMD EPYC, Intel Xeon).", "HSE06 single point, 6 runs (79 to 82 atoms): 13 to 33 s each on 16 vCPUs (AMD EPYC, Intel Xeon)."]}